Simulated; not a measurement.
{"series": "Selective deposition: each precursor on a layer of SiMe₂(tBu)(NMe₂) [(tert-butyl)(dimethylamino)dimethylsilane] on amorphous SiO₂ with 4.1 OH per nm²", "what_changes": "the precursor", "about": "These values are gathered from the members' own records, and the series may have further members that aren't given here. A pair of members is compared in the methods that have both. The methods disagree on it if two put it in opposite orders, each by more than any stated margin, and it's otherwise too close to tell if one is within that margin. Signs are counted likewise. A percentage is null where the mean size is within the margin. Agreement between methods doesn't show that they're right.", "quantities": [{"quantity": "the whole precursor's adsorption energy on the full layer, in eV", "methods_and_checks": ["Plane-wave PAW DFT on slabs in the DFT code. Learned potentials proposed the structures, r²SCAN+rVV10 converged them, and any other method is a single point on those. Energies have no zero-point terms. Each member has the fastest of its searched reactions, by transition-state theory at 250 °C and 10 Pa, so the sort can change along the series. A product can fall back until its by-product leaves, or until a further step uses it up, which is assumed to take a second. An H atom that splits off an arriving molecule on a metal is assumed not to return. The layer is one packing in a small periodic cell, on an ideal slab, and a missing molecule repeats in every cell. A real layer has a range of gaps, and boundaries and dirt, and can spread aside to make room. A co-reactant can also change it, as by hydrolysing a silane's remaining ligands. So these numbers don't say whether a real film grows. No barrier in a layer has been checked against a measurement. Forty cases on layers were searched again, from another seed and with twice the effort. In r²SCAN+rVV10, 76 bound states moved by 0.06 eV on average (5% of the binding), and three were lower by 0.2 to 0.9 eV. 126 reactions' tops moved by 0.15 eV (13% of their mean distance from the gas's level): 12 were lower by 0.2 to 1.3 eV, and 14 higher by 0.2 to 1.0. So the fastest rate at 250 °C moved over a hundredfold on 17 of 75 faces. Both searches share their potentials and their rules for sites, and can miss the same path. These are calculated steps on ideal slabs, and no forecast of whether or where a film grows, even where the methods agree. A rule that we built on such steps called 22 of 50 published cases of selective deposition rightly (44%), where always saying “no selectivity” gets 25."], "members": [{"member": "HfCl₄ [hafnium tetrachloride]", "r²SCAN+rVV10": -0.77, "rev-vdW-DF2": -0.52, "optB88-vdW": -0.86, "HSE06-D3(BJ)": -0.84, "ωB97M-V": -0.96}, {"member": "MoCl₅ [molybdenum pentachloride]", "r²SCAN+rVV10": -0.71, "rev-vdW-DF2": -0.65, "optB88-vdW": -0.95, "HSE06-D3(BJ)": -0.86}, {"member": "MoO₂Cl₂ [dichlorodioxomolybdenum]", "r²SCAN+rVV10": -0.62, "rev-vdW-DF2": -0.52, "optB88-vdW": -0.78, "HSE06-D3(BJ)": -0.75}, {"member": "Ru(EtCp)₂ [bis(ethylcyclopentadienyl)ruthenium]", "r²SCAN+rVV10": -0.81, "rev-vdW-DF2": -0.77, "optB88-vdW": -1.13, "HSE06-D3(BJ)": -0.89, "ωB97M-V": -0.95}, {"member": "Ru(tmm)(CO)₃ [tricarbonyl(trimethylenemethane)ruthenium]", "r²SCAN+rVV10": -0.65, "rev-vdW-DF2": -0.58, "optB88-vdW": -0.91, "HSE06-D3(BJ)": -0.69, "ωB97M-V": -0.74}], "agreement": {"margin": 0.1, "all methods": {"on_each_member's_sign": {"agree": 5, "disagree": 0}, "on_each_pair's_order": {"agree": 2, "disagree": 0, "too_close_to_tell": 8}}, "rev-vdW-DF2 against r²SCAN+rVV10": {"on_each_member's_sign": {"agree": 5, "disagree": 0}, "on_each_pair's_order": {"agree": 2, "disagree": 0, "too_close_to_tell": 8}, "mean_difference": 0.104, "mean_absolute_difference_as_percent_of_the_mean_size": 14.6, "mean_absolute_difference_in_changes_between_members_as_percent_of_their_mean_size": 92.0}, "optB88-vdW against r²SCAN+rVV10": {"on_each_member's_sign": {"agree": 5, "disagree": 0}, "on_each_pair's_order": {"agree": 2, "disagree": 0, "too_close_to_tell": 8}, "mean_difference": -0.214, "mean_absolute_difference_as_percent_of_the_mean_size": 30.1, "mean_absolute_difference_in_changes_between_members_as_percent_of_their_mean_size": 112.0}, "HSE06-D3(BJ) against r²SCAN+rVV10": {"on_each_member's_sign": {"agree": 5, "disagree": 0}, "on_each_pair's_order": {"agree": 3, "disagree": 0, "too_close_to_tell": 7}, "mean_difference": -0.094, "mean_absolute_difference_as_percent_of_the_mean_size": 13.2, "mean_absolute_difference_in_changes_between_members_as_percent_of_their_mean_size": 56.0}, "ωB97M-V against r²SCAN+rVV10": {"on_each_member's_sign": {"agree": 3, "disagree": 0}, "on_each_pair's_order": {"agree": 2, "disagree": 0, "too_close_to_tell": 1}, "mean_difference": -0.14, "mean_absolute_difference_as_percent_of_the_mean_size": 18.8, "mean_absolute_difference_in_changes_between_members_as_percent_of_their_mean_size": 62.5}}}, {"quantity": "the energy of the fastest reaction's top on the full layer, from the reactants, in eV", "methods_and_checks": ["Plane-wave PAW DFT on slabs in the DFT code. Learned potentials proposed the structures, r²SCAN+rVV10 converged them, and any other method is a single point on those. Energies have no zero-point terms. Each member has the fastest of its searched reactions, by transition-state theory at 250 °C and 10 Pa, so the sort can change along the series. A product can fall back until its by-product leaves, or until a further step uses it up, which is assumed to take a second. An H atom that splits off an arriving molecule on a metal is assumed not to return. The layer is one packing in a small periodic cell, on an ideal slab, and a missing molecule repeats in every cell. A real layer has a range of gaps, and boundaries and dirt, and can spread aside to make room. A co-reactant can also change it, as by hydrolysing a silane's remaining ligands. So these numbers don't say whether a real film grows. No barrier in a layer has been checked against a measurement. Forty cases on layers were searched again, from another seed and with twice the effort. In r²SCAN+rVV10, 76 bound states moved by 0.06 eV on average (5% of the binding), and three were lower by 0.2 to 0.9 eV. 126 reactions' tops moved by 0.15 eV (13% of their mean distance from the gas's level): 12 were lower by 0.2 to 1.3 eV, and 14 higher by 0.2 to 1.0. So the fastest rate at 250 °C moved over a hundredfold on 17 of 75 faces. Both searches share their potentials and their rules for sites, and can miss the same path. These are calculated steps on ideal slabs, and no forecast of whether or where a film grows, even where the methods agree. A rule that we built on such steps called 22 of 50 published cases of selective deposition rightly (44%), where always saying “no selectivity” gets 25."], "members": [{"member": "HfCl₄ [hafnium tetrachloride]", "note": "O–H* + HfCl₄ → O–HfCl₃* + HCl.", "r²SCAN+rVV10": 0.06, "rev-vdW-DF2": 0.24, "optB88-vdW": -0.07, "HSE06-D3(BJ)": 0.02, "ωB97M-V": -0.02}, {"member": "MoCl₅ [molybdenum pentachloride]", "note": "O–H* + MoCl₅ → O–MoCl₄* + HCl.", "r²SCAN+rVV10": 0.59, "rev-vdW-DF2": 0.84, "optB88-vdW": 0.53, "HSE06-D3(BJ)": 0.54}, {"member": "MoO₂Cl₂ [dichlorodioxomolybdenum]", "note": "O–H* + MoO₂Cl₂ → O–MoO₂Cl* + HCl.", "r²SCAN+rVV10": 0.3, "rev-vdW-DF2": 0.48, "optB88-vdW": 0.21, "HSE06-D3(BJ)": 0.33}, {"member": "Ru(EtCp)₂ [bis(ethylcyclopentadienyl)ruthenium]", "note": "O–H* + Ru(EtCp)₂ → O–Ru(EtCp)* + EtCpH.", "r²SCAN+rVV10": 1.53, "rev-vdW-DF2": 1.64, "optB88-vdW": 1.1, "HSE06-D3(BJ)": 1.8, "ωB97M-V": 1.54}, {"member": "Ru(tmm)(CO)₃ [tricarbonyl(trimethylenemethane)ruthenium]", "note": "Ru(tmm)(CO)₃ → Ru(tmm)(CO)₂* + CO. Its top is a constrained structure, and no saddle.", "r²SCAN+rVV10": 1.57, "rev-vdW-DF2": 1.69, "optB88-vdW": 1.24, "HSE06-D3(BJ)": 1.55, "ωB97M-V": 1.18}], "agreement": {"margin": 0.1, "all methods": {"on_each_member's_sign": {"agree": 4, "disagree": 0, "too_close_to_tell": 1}, "on_each_pair's_order": {"agree": 9, "disagree": 1}}, "rev-vdW-DF2 against r²SCAN+rVV10": {"on_each_member's_sign": {"agree": 4, "disagree": 0, "too_close_to_tell": 1}, "on_each_pair's_order": {"agree": 9, "disagree": 0, "too_close_to_tell": 1}, "mean_difference": 0.168, "mean_absolute_difference_as_percent_of_the_mean_size": 20.7, "mean_absolute_difference_in_changes_between_members_as_percent_of_their_mean_size": 8.0}, "optB88-vdW against r²SCAN+rVV10": {"on_each_member's_sign": {"agree": 4, "disagree": 0, "too_close_to_tell": 1}, "on_each_pair's_order": {"agree": 9, "disagree": 0, "too_close_to_tell": 1}, "mean_difference": -0.208, "mean_absolute_difference_as_percent_of_the_mean_size": 25.7, "mean_absolute_difference_in_changes_between_members_as_percent_of_their_mean_size": 23.1}, "HSE06-D3(BJ) against r²SCAN+rVV10": {"on_each_member's_sign": {"agree": 4, "disagree": 0, "too_close_to_tell": 1}, "on_each_pair's_order": {"agree": 9, "disagree": 0, "too_close_to_tell": 1}, "mean_difference": 0.038, "mean_absolute_difference_as_percent_of_the_mean_size": 10.1, "mean_absolute_difference_in_changes_between_members_as_percent_of_their_mean_size": 16.7}, "ωB97M-V against r²SCAN+rVV10": {"on_each_member's_sign": {"agree": 2, "disagree": 0, "too_close_to_tell": 1}, "on_each_pair's_order": {"agree": 2, "disagree": 0, "too_close_to_tell": 1}, "mean_difference": -0.153, "mean_absolute_difference_as_percent_of_the_mean_size": 15.2, "mean_absolute_difference_in_changes_between_members_as_percent_of_their_mean_size": 26.5}}}, {"quantity": "the whole precursor's adsorption energy on the layer with one molecule missing, in eV", "methods_and_checks": ["Plane-wave PAW DFT on slabs in the DFT code. Learned potentials proposed the structures, r²SCAN+rVV10 converged them, and any other method is a single point on those. Energies have no zero-point terms. Each member has the fastest of its searched reactions, by transition-state theory at 250 °C and 10 Pa, so the sort can change along the series. A product can fall back until its by-product leaves, or until a further step uses it up, which is assumed to take a second. An H atom that splits off an arriving molecule on a metal is assumed not to return. The layer is one packing in a small periodic cell, on an ideal slab, and a missing molecule repeats in every cell. A real layer has a range of gaps, and boundaries and dirt, and can spread aside to make room. A co-reactant can also change it, as by hydrolysing a silane's remaining ligands. So these numbers don't say whether a real film grows. No barrier in a layer has been checked against a measurement. Forty cases on layers were searched again, from another seed and with twice the effort. In r²SCAN+rVV10, 76 bound states moved by 0.06 eV on average (5% of the binding), and three were lower by 0.2 to 0.9 eV. 126 reactions' tops moved by 0.15 eV (13% of their mean distance from the gas's level): 12 were lower by 0.2 to 1.3 eV, and 14 higher by 0.2 to 1.0. So the fastest rate at 250 °C moved over a hundredfold on 17 of 75 faces. Both searches share their potentials and their rules for sites, and can miss the same path. These are calculated steps on ideal slabs, and no forecast of whether or where a film grows, even where the methods agree. A rule that we built on such steps called 22 of 50 published cases of selective deposition rightly (44%), where always saying “no selectivity” gets 25."], "members": [{"member": "HfCl₄ [hafnium tetrachloride]", "r²SCAN+rVV10": -1.16, "rev-vdW-DF2": -0.85, "optB88-vdW": -1.19, "HSE06-D3(BJ)": -1.26, "ωB97M-V": -1.32}, {"member": "MoCl₅ [molybdenum pentachloride]", "r²SCAN+rVV10": -0.78, "rev-vdW-DF2": -0.6, "optB88-vdW": -0.93, "HSE06-D3(BJ)": -0.87}, {"member": "MoO₂Cl₂ [dichlorodioxomolybdenum]", "r²SCAN+rVV10": -0.71, "rev-vdW-DF2": -0.56, "optB88-vdW": -0.84, "HSE06-D3(BJ)": -0.84, "ωB97M-V": -0.76}, {"member": "Ru(EtCp)₂ [bis(ethylcyclopentadienyl)ruthenium]", "r²SCAN+rVV10": -0.9, "rev-vdW-DF2": -0.8, "optB88-vdW": -1.25, "HSE06-D3(BJ)": -0.98, "ωB97M-V": -1.06}, {"member": "Ru(tmm)(CO)₃ [tricarbonyl(trimethylenemethane)ruthenium]", "r²SCAN+rVV10": -0.66, "rev-vdW-DF2": -0.56, "optB88-vdW": -0.88, "HSE06-D3(BJ)": -0.69, "ωB97M-V": -0.75}], "agreement": {"margin": 0.1, "all methods": {"on_each_member's_sign": {"agree": 5, "disagree": 0}, "on_each_pair's_order": {"agree": 6, "disagree": 0, "too_close_to_tell": 4}}, "rev-vdW-DF2 against r²SCAN+rVV10": {"on_each_member's_sign": {"agree": 5, "disagree": 0}, "on_each_pair's_order": {"agree": 6, "disagree": 0, "too_close_to_tell": 4}, "mean_difference": 0.168, "mean_absolute_difference_as_percent_of_the_mean_size": 20.0, "mean_absolute_difference_in_changes_between_members_as_percent_of_their_mean_size": 42.0}, "optB88-vdW against r²SCAN+rVV10": {"on_each_member's_sign": {"agree": 5, "disagree": 0}, "on_each_pair's_order": {"agree": 6, "disagree": 0, "too_close_to_tell": 4}, "mean_difference": -0.176, "mean_absolute_difference_as_percent_of_the_mean_size": 20.9, "mean_absolute_difference_in_changes_between_members_as_percent_of_their_mean_size": 61.3}, "HSE06-D3(BJ) against r²SCAN+rVV10": {"on_each_member's_sign": {"agree": 5, "disagree": 0}, "on_each_pair's_order": {"agree": 8, "disagree": 0, "too_close_to_tell": 2}, "mean_difference": -0.086, "mean_absolute_difference_as_percent_of_the_mean_size": 10.2, "mean_absolute_difference_in_changes_between_members_as_percent_of_their_mean_size": 18.5}, "ωB97M-V against r²SCAN+rVV10": {"on_each_member's_sign": {"agree": 4, "disagree": 0}, "on_each_pair's_order": {"agree": 5, "disagree": 0, "too_close_to_tell": 1}, "mean_difference": -0.115, "mean_absolute_difference_as_percent_of_the_mean_size": 13.4, "mean_absolute_difference_in_changes_between_members_as_percent_of_their_mean_size": 23.7}}}, {"quantity": "the energy of the fastest reaction's top on the layer with one molecule missing, from the reactants, in eV", "methods_and_checks": ["Plane-wave PAW DFT on slabs in the DFT code. Learned potentials proposed the structures, r²SCAN+rVV10 converged them, and any other method is a single point on those. Energies have no zero-point terms. Each member has the fastest of its searched reactions, by transition-state theory at 250 °C and 10 Pa, so the sort can change along the series. A product can fall back until its by-product leaves, or until a further step uses it up, which is assumed to take a second. An H atom that splits off an arriving molecule on a metal is assumed not to return. The layer is one packing in a small periodic cell, on an ideal slab, and a missing molecule repeats in every cell. A real layer has a range of gaps, and boundaries and dirt, and can spread aside to make room. A co-reactant can also change it, as by hydrolysing a silane's remaining ligands. So these numbers don't say whether a real film grows. No barrier in a layer has been checked against a measurement. Forty cases on layers were searched again, from another seed and with twice the effort. In r²SCAN+rVV10, 76 bound states moved by 0.06 eV on average (5% of the binding), and three were lower by 0.2 to 0.9 eV. 126 reactions' tops moved by 0.15 eV (13% of their mean distance from the gas's level): 12 were lower by 0.2 to 1.3 eV, and 14 higher by 0.2 to 1.0. So the fastest rate at 250 °C moved over a hundredfold on 17 of 75 faces. Both searches share their potentials and their rules for sites, and can miss the same path. These are calculated steps on ideal slabs, and no forecast of whether or where a film grows, even where the methods agree. A rule that we built on such steps called 22 of 50 published cases of selective deposition rightly (44%), where always saying “no selectivity” gets 25."], "members": [{"member": "HfCl₄ [hafnium tetrachloride]", "note": "O–H* + HfCl₄ → O–HfCl₃* + HCl.", "r²SCAN+rVV10": -0.61, "rev-vdW-DF2": -0.33, "optB88-vdW": -0.64, "HSE06-D3(BJ)": -0.67, "ωB97M-V": -0.69}, {"member": "MoCl₅ [molybdenum pentachloride]", "note": "O–H* + MoCl₅ → O–MoCl₄* + HCl.", "r²SCAN+rVV10": 0.12, "rev-vdW-DF2": 0.27, "optB88-vdW": -0.05, "HSE06-D3(BJ)": 0.06}, {"member": "MoO₂Cl₂ [dichlorodioxomolybdenum]", "note": "O–H* + MoO₂Cl₂ → O–MoO₂Cl* + HCl.", "r²SCAN+rVV10": 0.05, "rev-vdW-DF2": 0.24, "optB88-vdW": -0.01, "HSE06-D3(BJ)": 0.0, "ωB97M-V": 0.11}, {"member": "Ru(EtCp)₂ [bis(ethylcyclopentadienyl)ruthenium]", "note": "O–H* + Ru(EtCp)₂ → O–Ru(EtCp)* + EtCpH.", "r²SCAN+rVV10": 1.5, "rev-vdW-DF2": 1.55, "optB88-vdW": 1.08, "HSE06-D3(BJ)": 1.74, "ωB97M-V": 1.56}, {"member": "Ru(tmm)(CO)₃ [tricarbonyl(trimethylenemethane)ruthenium]", "note": "O–H* + Ru(tmm)(CO)₃ → O–Ru(CO)₃(tmm·H)*. Its top is a constrained structure, and no saddle.", "r²SCAN+rVV10": 0.52, "rev-vdW-DF2": 0.7, "optB88-vdW": 0.31, "HSE06-D3(BJ)": 0.63, "ωB97M-V": 0.62}], "agreement": {"margin": 0.1, "all methods": {"on_each_member's_sign": {"agree": 3, "disagree": 0, "too_close_to_tell": 2}, "on_each_pair's_order": {"agree": 9, "disagree": 0, "too_close_to_tell": 1}}, "rev-vdW-DF2 against r²SCAN+rVV10": {"on_each_member's_sign": {"agree": 4, "disagree": 0, "too_close_to_tell": 1}, "on_each_pair's_order": {"agree": 9, "disagree": 0, "too_close_to_tell": 1}, "mean_difference": 0.17, "mean_absolute_difference_as_percent_of_the_mean_size": 30.4, "mean_absolute_difference_in_changes_between_members_as_percent_of_their_mean_size": 10.7}, "optB88-vdW against r²SCAN+rVV10": {"on_each_member's_sign": {"agree": 3, "disagree": 0, "too_close_to_tell": 2}, "on_each_pair's_order": {"agree": 9, "disagree": 0, "too_close_to_tell": 1}, "mean_difference": -0.178, "mean_absolute_difference_as_percent_of_the_mean_size": 31.8, "mean_absolute_difference_in_changes_between_members_as_percent_of_their_mean_size": 19.8}, "HSE06-D3(BJ) against r²SCAN+rVV10": {"on_each_member's_sign": {"agree": 3, "disagree": 0, "too_close_to_tell": 2}, "on_each_pair's_order": {"agree": 9, "disagree": 0, "too_close_to_tell": 1}, "mean_difference": 0.036, "mean_absolute_difference_as_percent_of_the_mean_size": 18.6, "mean_absolute_difference_in_changes_between_members_as_percent_of_their_mean_size": 16.4}, "ωB97M-V against r²SCAN+rVV10": {"on_each_member's_sign": {"agree": 3, "disagree": 0, "too_close_to_tell": 1}, "on_each_pair's_order": {"agree": 6, "disagree": 0}, "mean_difference": 0.035, "mean_absolute_difference_as_percent_of_the_mean_size": 11.2, "mean_absolute_difference_in_changes_between_members_as_percent_of_their_mean_size": 7.9}}}]}